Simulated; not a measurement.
{"formula": "La3TcO6(BO3)", "space_group": "P6_3", "property": "magnetic ground state among collinear orders", "method": {"name": "r²SCAN", "program": "dft", "known_error": "On insulators without a U in our tests, it told rightly whether a magnet has a net moment or is an antiferromagnet in 124 of 135, missed measured ordered moments by 0.4 μB on average, and gave an order to 9 of 22 that really have none. Its competing phases and elements may have used any of our builds. Put on one zero, their energies agreed within 0.13 meV per atom in nine of ten, but about one magnetic run in fifty ended in another state."}, "notes": ["The moments are spins alone, and a site's is that within a sphere whose radius is about 0.4 of its atom's shortest bond. That holds only a third to three quarters of a 4d or 5d ion's spin."], "caution": "Some of these results are doubtful; see the notes after them.", "structure": {"cell": {"a": 8.799, "c": 5.48}, "sites": [["La", "6c", 0.0927, 0.3724, 0], ["Tc", "2b", "1/3", "2/3", 0.4911], ["B", "2a", 0, 0, 0.3627], ["O", "6c", 0.0432, 0.1744, 0.3676], ["O", "6c", 0.154, 0.6388, 0.2656], ["O", "6c", 0.1635, 0.6582, 0.7148]], "relaxed_in": "r²SCAN", "starting_structure": "a guess, made by putting other elements into another crystal's structure, and relaxing or resizing it with learned potentials"}, "values": {"magnetic_order": "antiferromagnetic", "kind_of_order_is_decided_in_this_method": true, "net_moment_μB_per_formula_unit": 0.0, "site_moments_μB": {"Tc": [0.56, -0.56]}, "list_of_orders": [{"order": "the ground state's order (spins opposed in all of the Tc–Tc pairs at 5.48 Å and half at 5.77 Å)", "energy_meV_per_magnetic_atom": -2.5}, {"order": "parallel spins", "energy_meV_per_magnetic_atom": 0}, {"order": "spins opposed in none of the Tc–Tc pairs at 5.48 Å and 1/3 at 5.77 Å", "energy_meV_per_magnetic_atom": 0.9}, {"order": "spins opposed in none of the Tc–Tc pairs at 5.48 Å and 2/3 at 5.77 Å", "energy_meV_per_magnetic_atom": 1.8}]}, "ground_state": {"method": "r²SCAN", "program": "dft", "energy_above_hull_meV_per_atom": 0}, "notes_on_the_results": {"notes": ["By their coarse meshes of k-points, the list's energies can be several meV off.", "Spins are opposed in all of the Tc–Tc pairs at 5.48 Å and in half at 5.77 Å. The spins form (001) layers 2.7 Å apart, two up and two down.", "This is the lowest state found from six collinear starts. The list's distances and energies, per Tc, are from rougher runs with fewer k-points, on the structure relaxed from parallel spins. With the full k-points, and relaxed only where that promised a gain, this state lies 2.5 meV per Tc below parallel spins. Relaxing this order promised next to no gain, so its structure is the one to which the parallel start relaxed. The list leaves out further states, from +2.8 up.", "Without a U, the gap in r²SCAN of a compound with moments on an open d shell can be several times too narrow."]}}